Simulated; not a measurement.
{"formula": "YIrF7", "space_group": "P2_1/c", "property": "effective masses", "method": {"name": "r²SCAN without spin–orbit coupling or phonons, as the bare bands' conductivity masses, averaged over each edge's carriers at 300 K", "program": "The DFT code and BoltzTraP2 26.3.1"}, "notes": ["A carrier's mass is the harmonic mean over directions.", "The distance to the next band is the least at one k-point, among the states within 0.1 eV of the edge.", "Spin–orbit coupling on its heavy atoms can change the masses markedly.", "The moments are held in their order, which a real crystal may have lost at 300 K. Another order, even of nearly the same energy, can halve or double a heavy mass.", "Values are capped at 50 mₑ. A heavier mass is only rough, and the interpolation's noise can make it far too light.", "Coordinates of k are in the reciprocal axes of the conventional cell.", "The remaining notes are on the crystal's structure and ground state.", "With spin–orbit coupling a gap in r²SCAN is usually too narrow, so it needn't be nearer the real one than the gap without.", "The magnetic orders were compared without spin–orbit coupling, which is strong on Ir, and can change which is lowest.", "r²SCAN can choose the wrong magnetic order, or give one to a crystal that really has none."], "caution": "Some of these results are doubtful; see the notes after them.", "structure": {"cell": {"a": 8.79, "b": 5.517, "c": 11.79, "beta": 117.02}, "sites": [["Y", "4e", 0.1874, 0.2351, 0.2656], ["Ir", "4e", 0.2722, 0.7437, 0.0437], ["F", "4e", 0.028, 0.7437, 0.9503], ["F", "4e", 0.0296, 0.5885, 0.7302], ["F", "4e", 0.2527, 0.5538, 0.1736], ["F", "4e", 0.2728, 0.0377, 0.1389], ["F", "4e", 0.2795, 0.0578, 0.4551], ["F", "4e", 0.293, 0.5633, 0.416], ["F", "4e", 0.4835, 0.2377, 0.3586]], "relaxed_in": "r²SCAN", "starting_structure": "a guess, made by putting other elements into another crystal's structure, and relaxing or resizing it with learned potentials"}, "values": {"electron_mass_mₑ": "over 50", "electron_masses_by_direction_mₑ": {"along b": "over 50", "at 19° from the normal to the ab plane": "over 50", "at 19° from a": "over 50"}, "electron_density_of_states_mass_mₑ": 32, "effective_density_of_conduction_states_at_300_K_per_cm3": 4.4e+21, "conduction_bottom_at": "zone-boundary point k = (0.5, 0, 0)", "distance_to_the_next_conduction_band_of_its_spin_eV": 0.0, "hole_mass_mₑ": 44, "hole_masses_by_direction_mₑ": {"along b": 19, "along a": "over 50", "normal to the ab plane": "over 50"}, "hole_density_of_states_mass_mₑ": 29, "effective_density_of_valence_states_at_300_K_per_cm3": 4e+21, "valence_top_at": "Γ", "distance_to_the_next_valence_band_of_its_spin_eV": 0.0}, "ground_state": {"method": "r²SCAN", "program": "dft", "energy_above_hull_meV_per_atom": 0, "magnetic_order": "antiferromagnetic", "kind_of_order_is_decided_in_this_method": false}, "notes_on_the_results": {"notes": ["The conduction band comes within 0.02 eV of its bottom at Γ too.", "Electrons, whose edge lies at the zone-boundary point k = (0.5, 0, 0): 290 mₑ along b, 570 at 19° from the normal to the ab plane and 12000 at 19° from a, with a harmonic mean of 570. Their band comes within 0.02 eV of that edge at Γ, where the gap counts as direct. Their density-of-states mass, with all bands and valleys, is 31.6 mₑ. At the edge's own wavevector, the next band of its spin lies 0.04 eV higher. Among the states within 0.1 eV of the edge, that vertical distance falls to zero.", "Holes, whose edge lies at Γ: 18.6 mₑ along b, 100 along a and 240 normal to the ab plane, with a harmonic mean of 44.3. Their density-of-states mass, with all bands and valleys, is 29.3 mₑ. At the edge's own wavevector, the next band of its spin lies 0.05 eV lower. Among the states within 0.1 eV of the edge, that vertical distance falls to zero.", "The gap of these bands, 0.64 eV, is well under HSE06's, 2.26, so their edges may be other states than the real ones, or have other shapes.", "The remaining notes are on the crystal's structure and ground state.", "The magnetic order is undecided, since the lowest states are too close to rank with confidence.", "The gap depends on the order: in r²SCAN and on the same k-points, another state, with a net moment of 1.0 μB per formula unit, has a gap that is 0.15 eV narrower.", "The ground state's band edges weren't searched for again with spin–orbit coupling, so its gap with that may be too wide.", "Without a U, the gap in r²SCAN of a compound with moments on an open d shell can be several times too narrow."], "on_the_method": {"known_error": "We have no test on magnets or on bands as narrow as its electrons' and holes', whose masses depend strongly on the functional, and whose real carriers often hop as small polarons."}}, "run_times": {"this_property": ["r²SCAN single point with band energies, 4 runs (36 atoms, 80 k-points, spin-polarised): from 79 s (bands at 39 k-points) to 5.2 min (bands at 320 k-points) on 16 vCPUs (AMD EPYC), summing to 13 min.", "BoltzTraP2, band interpolation and Boltzmann transport (36 atoms, 20 bands, 132 irreducible k-points): 7 s on 4 vCPUs (AMD EPYC).", "Together these used 3.4 vCPU-hours."]}}